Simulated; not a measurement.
{"material": "P6/mmm SrAg₅(11-21) on Ia-3 Lu₂O₃(100)", "family": "metals on semiconductors and insulators", "design": {"substrate": "Lu2O3", "film": "SrAg5", "fit": 1}, "method": "One abrupt interface between two stoichiometric slabs in vacuum, at 0 K, with the film strained to the substrate. Indices are on the axes of each space group's standard setting. Each crystal was relaxed beforehand in r²SCAN+rVV10 in VASP. The learned potential PET-MAD ranked its faces and endings, and with D3 chose the arrangement, and but for magnetic metals and some other magnets set the film's thinning and inner displacements and each slab's far face, which DFT holds as they are. r²SCAN+rVV10 in our DFT code (PAW, 480 eV, dipole correction) relaxed up to 6 Å on each side of the interface, and the same atoms of each slab alone, for up to three pairs of endings. The values are those of the pair with the highest work of separation less the cost of its two cuts, which is the potential's less what the bare slabs gain in DFT. Band edges are those of the unstrained bulk crystals in HSE06, plus any spin–orbit shift from r²SCAN in VASP, lined up by the atoms' potentials in each slab's middle, and followed to the interface along any field there.", "check_against_measurements": {"summary": "The barriers were compared with published measurements on 249 pairs, whatever face was measured and with a pair's two barriers related by its measured gap, and were 0.45 eV off for electrons and 0.53 for holes (root mean square), with the largest misses on wide gaps. Their differences between two substrates under one metal beat predicting none, though for electrons only narrowly without the gaps of over 5 eV, but those between two metals on one substrate didn't: they were 0.44 eV off against 0.38, though 70% of those measured at 0.2 eV or more had the right sign. The works were compared with those of 62 pairs, mostly from liquid drops on ceramics or glass and then raised by 28% (the median by which the solid metals' calculated surface energies exceed their liquids' measured surface tensions), and were 0.76 J/m² too high on average, most of all on nitrides, SiC and diamond, and their differences were worse than predicting none (1.04 against 0.54 J/m²). The dipole is unchecked. Where two metals' barriers were calculated to differ by 0.65 eV or more, the measured difference was typically a third of that, so a ranking of metals is the calculation's, and may not hold in real contacts. The 25 electron barriers that were calculated at 0.6 eV or less, with 1.5 eV or more for holes, were 0.5 eV too low on average. About a fifth of the library was added after this comparison: most of its magnets, ordered alloys and semimetals, every crystal of over 24 atoms, and those with Pr, Nd or a noble gas. Eleven electron barriers with those metals, seven of them Cr's, were then 0.77 eV off, or 0.43 without Cr on BN, which was 2.2 eV too low. Three more were stopped unfinished.", "properties": {"electron barrier": {"bar": "missed, with an error in a change of substrate of 0.63 eV, against a bar of 0.40 and 1.31 for predicting no change", "least_change_taken_as_resolved": "0.65 eV"}, "hole barrier": {"bar": "missed, with an error in a change of substrate of 0.80 eV, against a bar of 0.40 and 1.71 for predicting no change", "least_change_taken_as_resolved": "0.8 eV"}}, "failed": {"a barrier's change between two metals on one substrate": "an error of 0.44 eV, against a bar of 0.40 and 0.38 for predicting no change", "work of separation": "an error in a change of 1.04 J/m², against a bar of 0.45 and 0.54 for predicting no change"}}, "warnings": ["The 4f electrons of Lu are held in the core, as for a trivalent atom, by pslibrary's PAW files with an added f projector that was set by agreement with VASP.", "Only those faces of Lu₂O₃ that have small cells were tried, so it may have one of lower energy.", "Nothing tests how far the two crystals would react in time, or whether this interface could be grown. Other faces, endings or oxygen contents can give very different values."], "caution": "Some of these results are doubtful; see the notes after them.", "substrate": {"formula": "Lu2O3", "space_group": "Ia-3", "face": "(100)", "cells_in_the_ending": 1, "outer_planes_before_relaxing": "O, Lu₂ at 1.2 Å, Lu₂ at 1.6 Å, O₇ at 2.4 Å (the cut goes through a plane of O₈, and leaves it partly filled, with O)", "on_the_relaxed_bare_face": "each element's outermost atom lies at a depth of 0.0 Å for O and 1.2 Å for Lu", "hse06_gap_eV": 5.72, "r2scan_rvv10_gap_without_spin_orbit_coupling_eV": 4.64, "spin_orbit_coupling_included": true, "bare_ionisation_energy_eV": 5.89, "bare_electron_affinity_eV": 0.17}, "film": {"formula": "SrAg5", "space_group": "P6/mmm", "face": "(11-21)", "cells_in_the_ending": 1, "outer_planes_before_relaxing": "SrAg₄, Ag at 1.2 Å, SrAg₄ at 2.4 Å", "on_the_relaxed_bare_face": "each element's outermost atom lies at a depth of 0.0 Å for Ag and 0.1 Å for Sr", "note": "The lattice lengths are the unstrained crystal's, and the bare levels the strained film's.", "bare_work_function_eV": 3.63}, "fit": "2 cells of SrAg₅(11-21) on 1 of Lu₂O₃(100), with [1-100] along [001], in 104.8 Å² and 220 atoms; the film is strained by +3.8% and −4.6% in the plane and +0.9% along its normal", "values": {"electron_barrier_eV": 2.04, "hole_barrier_eV": 3.68, "work_of_separation_J_per_m2": 1.63, "shortest_distance_across_A": 2.31, "interface_dipole_eV": 1.42}, "standard_errors": {"electron_barrier_eV": 0.07, "hole_barrier_eV": 0.07, "interface_dipole_eV": 0.07}, "definitions": {"electron_barrier_eV": "The substrate's conduction edge less the Fermi level.", "hole_barrier_eV": "The Fermi level less the substrate's valence edge.", "work_of_separation_J_per_m2": "The energy to part the interface into two relaxed slabs, with the film still strained.", "shortest_distance_across_A": "The shortest distance between an atom of the substrate and one of the film.", "interface_dipole_eV": "How far joining raises the film's levels against the substrate's, from where a common vacuum level puts them.", "standard_errors": "Rough allowances for tied endings, a field in a slab, charge in r²SCAN's bands or a semimetal's gap on the k-mesh. They aren't statistical, and leave out the method's own error."}, "search": ["the learned potential PET-MAD, with D3's dispersion, relaxed 96 placings of 4 pairs of endings, and has a work of separation of 1.67 J/m² for this one", "Lu₂O₃ ends, before relaxing and in one cell of its face, in O, Lu₂ at 1.2 Å, Lu₂ at 1.6 Å, O₇ at 2.4 Å (the cut goes through a plane of O₈, and leaves it partly filled, with O)", "SrAg₅ ends, before relaxing and in one cell of its face, in SrAg₄, Ag at 1.2 Å, SrAg₄ at 2.4 Å"], "other_endings": ["in the same DFT with Lu₂O₃ ending in O₂, Lu₂ at 1.2 Å, Lu₂ at 1.6 Å, O₆ at 2.4 Å (the cut goes through a plane of O₈, and leaves it partly filled, with O₂), which ranks 0.11 J/m² behind: electron barrier 1.71 eV, hole barrier 4.01 eV, dipole −0.16 eV and work of separation 1.46 J/m², with a bare ionisation energy of 7.80 eV for Lu₂O₃ and Ag–O nearest across (its joined cell's furthest atom, of Sr, moved 2.23 Å; less sure, for states deep in a bare slab's gap, a rearranged joined cell, the start of a reaction or of mixing and an unsettled relaxation)", "in the same DFT with SrAg₅ ending in Ag, SrAg₄ at 1.2 Å, Ag at 2.4 Å, which ranks 0.11 J/m² behind: electron barrier 2.03 eV, hole barrier 3.69 eV, dipole +1.53 eV and work of separation 1.52 J/m², with a bare work function of 3.73 eV for SrAg₅ and Sr–O nearest across (its joined cell's furthest atom, of Sr, moved 2.58 Å; less sure, for a field in a slab, states deep in a bare slab's gap, a rearranged joined cell and the start of a reaction or of mixing)"], "bonding": "shortest distance across 2.31 Å (Sr–O, the film's atom first); contacts within 1.17 times their covalent radii and 0.7 Å of both atoms' shortest: Sr–O 4.8 per nm² at 2.31–2.53 Å, Ag–O 1.0 per nm² at 2.36 Å, Ag–Lu 8.6 per nm² at 2.91–3.63 Å", "structure": {"cell_A": [[10.239, 0.0, 0.0], [0.0, 10.239, 0.0], [0.0, 0.0, 48.0]], "symbols": "O Lu Lu Lu Lu O O O O O O O O O O O Lu Lu Lu Lu Lu Lu Lu Lu O O O O O O O O O O O O Lu Lu Lu Lu Lu Lu Lu Lu O O O O O O O O O O O O Lu Lu Lu Lu Lu Lu Lu Lu O O O O O O O O O O O O Lu Lu Lu Lu Lu Lu Lu Lu O O O O O O O O O O O O Lu Lu Lu Lu Lu Lu Lu Lu O O O O O O O O O O O O Lu Lu Lu Lu Lu Lu Lu Lu O O O O O O O O O O O O Lu Lu Lu Lu Lu Lu Lu Lu O O O O O O O O O O O Lu Lu Lu Lu O Ag Sr Ag Ag Ag Ag Ag Sr Ag Ag Ag Ag Ag Sr Ag Ag Ag Ag Ag Sr Ag Ag Ag Ag Ag Sr Ag Ag Ag Ag Ag Sr Ag Ag Ag Ag Ag Sr Ag Ag Ag Ag Ag Sr Ag Ag Ag Ag Ag Sr Ag Ag Ag Ag Ag Sr Ag Ag Ag Ag", "substrate_atoms": 160, "positions_from_the_learned_potential_A": [[8.64, 6.4, 6.86], [4.77, 7.44, 8.06], [9.75, 7.62, 8.07], [2.53, 0.13, 8.4], [7.92, 5.1, 8.31], [1.36, 8.55, 8.8], [9.25, 3.62, 9.07], [6.37, 6.76, 9.01], [3.85, 1.58, 9.03], [3.63, 6.19, 9.12], [8.79, 9.01, 9.15], [6.96, 0.85, 9.29], [6.46, 4.0, 9.5], [1.24, 1.13, 9.6], [9.1, 6.34, 9.63], [4.07, 9.03, 9.16], [7.63, 7.8, 10.5], [7.76, 2.46, 10.25], [2.67, 2.43, 10.56], [2.55, 7.62, 10.46], [5.29, 0.43, 10.29], [10.12, 4.73, 10.61], [10.18, 9.93, 10.47], [5.22, 5.33, 10.48], [9.19, 1.22, 11.55], [4.03, 3.87, 11.52], [6.14, 9.03, 11.52], [1.13, 6.34, 11.47], [3.58, 1.1, 11.85], [1.57, 9.1, 11.78], [6.69, 6.24, 11.84], [8.69, 4.01, 11.9], [3.88, 6.68, 11.94], [6.37, 1.62, 11.92], [8.98, 8.69, 11.99], [1.26, 3.55, 11.85], [2.58, 5.12, 12.73], [7.64, 0.05, 12.72], [9.9, 2.55, 13.08], [0.33, 7.69, 13.06], [5.44, 7.68, 13.06], [4.82, 2.54, 13.07], [7.67, 5.12, 13.42], [2.56, 10.23, 13.4], [6.35, 3.56, 14.2], [3.89, 8.68, 14.2], [1.23, 1.56, 14.2], [9.01, 6.68, 14.2], [6.68, 9.13, 14.32], [8.68, 1.11, 14.32], [3.56, 4.01, 14.32], [1.56, 6.23, 14.32], [1.11, 9.01, 14.65], [6.23, 6.35, 14.65], [4.01, 1.23, 14.65], [9.13, 3.89, 14.65], [2.56, 2.56, 15.65], [2.56, 7.68, 15.65], [7.68, 7.68, 15.65], [7.68, 2.56, 15.65], [0.0, 5.46, 15.65], [5.12, 9.9, 15.65], [5.12, 4.78, 15.65], [0.0, 0.34, 15.65], [4.01, 6.35, 16.65], [9.13, 9.01, 16.65], [1.11, 3.89, 16.65], [6.23, 1.23, 16.65], [8.68, 6.23, 16.98], [6.68, 4.01, 16.98], [1.56, 1.11, 16.98], [3.56, 9.13, 16.98], [9.01, 1.56, 17.1], [1.23, 6.68, 17.1], [3.89, 3.56, 17.1], [6.35, 8.68, 17.1], [7.68, 0.0, 17.87], [2.56, 5.12, 17.87], [4.78, 7.68, 18.21], [5.46, 2.56, 18.21], [0.34, 2.56, 18.21], [9.9, 7.68, 18.21], [2.56, 0.0, 18.55], [7.68, 5.12, 18.55], [1.23, 8.68, 19.32], [9.01, 3.56, 19.32], [6.35, 6.68, 19.32], [3.89, 1.56, 19.32], [1.56, 4.01, 19.44], [3.56, 6.23, 19.44], [8.68, 9.13, 19.44], [6.68, 1.11, 19.44], [6.23, 3.89, 19.77], [1.11, 1.23, 19.77], [9.13, 6.35, 19.77], [4.01, 9.01, 19.77], [7.68, 7.68, 20.77], [7.68, 2.56, 20.77], [2.56, 2.56, 20.77], [2.56, 7.68, 20.77], [5.12, 0.34, 20.77], [0.0, 4.78, 20.77], [0.0, 9.9, 20.77], [5.12, 5.46, 20.77], [9.13, 1.23, 21.77], [4.01, 3.89, 21.77], [6.23, 9.01, 21.77], [1.11, 6.35, 21.77], [3.56, 1.11, 22.1], [1.56, 9.13, 22.1], [6.68, 6.23, 22.1], [8.68, 4.01, 22.1], [3.89, 6.68, 22.22], [6.35, 1.56, 22.22], [9.01, 8.68, 22.22], [1.23, 3.56, 22.22], [2.58, 5.11, 23.0], [7.68, 0.02, 22.99], [9.92, 2.54, 23.34], [0.35, 7.69, 23.34], [5.41, 7.7, 23.35], [4.78, 2.56, 23.34], [7.67, 5.13, 23.68], [2.59, 10.2, 23.67], [6.34, 3.59, 24.44], [3.87, 8.64, 24.55], [1.27, 1.54, 24.44], [9.04, 6.66, 24.6], [6.66, 9.18, 24.59], [8.66, 1.12, 24.59], [3.54, 3.98, 24.61], [1.61, 6.24, 24.58], [1.08, 9.01, 24.9], [6.22, 6.4, 24.92], [4.1, 1.2, 24.91], [9.12, 3.88, 24.92], [2.62, 2.4, 25.97], [2.48, 7.78, 26.13], [7.66, 7.84, 25.83], [7.66, 2.6, 25.91], [0.16, 5.39, 25.79], [5.05, 9.9, 26.05], [5.07, 4.86, 25.89], [0.03, 0.33, 25.93], [3.85, 6.25, 27.0], [9.06, 9.08, 26.86], [1.16, 3.79, 26.82], [6.22, 1.25, 27.29], [6.64, 4.08, 27.2], [1.48, 1.13, 27.29], [3.58, 9.13, 27.3], [8.97, 1.65, 27.38], [0.98, 6.51, 27.46], [3.9, 3.44, 27.47], [6.45, 8.7, 27.35], [7.79, 10.18, 28.09], [2.45, 4.99, 28.07], [5.61, 2.88, 28.49], [0.36, 2.43, 28.45], [0.99, 4.22, 29.49], [5.21, 9.08, 41.14], [5.21, 5.97, 40.26], [8.67, 5.97, 40.3], [1.76, 5.97, 40.29], [7.81, 3.4, 40.27], [2.62, 3.4, 40.27], [5.21, 2.74, 39.1], [5.21, 9.69, 37.87], [3.54, 4.56, 37.85], [6.89, 4.56, 37.85], [7.79, 7.11, 37.87], [2.64, 7.12, 37.87], [5.21, 6.44, 36.66], [5.21, 3.17, 35.46], [3.52, 8.28, 35.46], [6.9, 8.28, 35.45], [2.65, 5.72, 35.46], [7.78, 5.72, 35.46], [5.21, 10.15, 34.3], [5.26, 6.94, 33.08], [8.67, 6.76, 32.92], [1.71, 6.71, 32.97], [7.65, 4.26, 33.08], [2.89, 4.21, 33.18], [5.25, 3.56, 31.62], [10.08, 6.28, 29.68], [3.58, 5.59, 30.82], [6.82, 5.59, 30.61], [2.63, 2.96, 30.68], [7.9, 3.0, 30.61], [0.09, 3.96, 41.14], [0.09, 0.85, 40.26], [3.55, 0.85, 40.3], [6.88, 0.85, 40.29], [2.69, 8.52, 40.27], [7.74, 8.52, 40.27], [0.09, 7.86, 39.1], [0.09, 4.57, 37.87], [8.66, 9.68, 37.85], [1.77, 9.68, 37.85], [2.67, 1.99, 37.87], [7.76, 2.0, 37.87], [0.09, 1.32, 36.66], [0.09, 8.28, 35.46], [8.64, 3.16, 35.46], [1.78, 3.16, 35.45], [7.77, 0.6, 35.46], [2.66, 0.6, 35.46], [0.07, 5.01, 34.3], [0.18, 1.87, 33.06], [3.68, 1.58, 32.77], [6.81, 1.65, 32.86], [2.56, 9.38, 33.1], [7.87, 9.41, 33.13], [0.06, 8.76, 31.96], [4.84, 7.72, 28.69], [8.83, 0.48, 30.74], [1.6, 0.42, 30.61], [7.62, 8.21, 30.66], [2.45, 8.03, 30.68]], "relaxed_positions_A": [[8.64, 6.4, 6.86], [4.77, 7.44, 8.06], [9.75, 7.62, 8.07], [2.53, 0.13, 8.4], [7.92, 5.1, 8.31], [1.36, 8.55, 8.8], [9.25, 3.62, 9.07], [6.37, 6.76, 9.01], [3.85, 1.58, 9.03], [3.63, 6.19, 9.12], [8.79, 9.01, 9.15], [6.96, 0.85, 9.29], [6.46, 4.0, 9.5], [1.24, 1.13, 9.6], [9.1, 6.34, 9.63], [4.07, 9.03, 9.16], [7.63, 7.8, 10.5], [7.76, 2.46, 10.25], [2.67, 2.43, 10.56], [2.55, 7.62, 10.46], [5.29, 0.43, 10.29], [10.12, 4.73, 10.61], [10.18, 9.93, 10.47], [5.22, 5.33, 10.48], [9.19, 1.22, 11.55], [4.03, 3.87, 11.52], [6.14, 9.03, 11.52], [1.13, 6.34, 11.47], [3.58, 1.1, 11.85], [1.57, 9.1, 11.78], [6.69, 6.24, 11.84], [8.69, 4.01, 11.9], [3.88, 6.68, 11.94], [6.37, 1.62, 11.92], [8.98, 8.69, 11.99], [1.26, 3.55, 11.85], [2.58, 5.12, 12.73], [7.64, 0.05, 12.72], [9.9, 2.55, 13.08], [0.33, 7.69, 13.06], [5.44, 7.68, 13.06], [4.82, 2.54, 13.07], [7.67, 5.12, 13.42], [2.56, 10.23, 13.4], [6.35, 3.56, 14.2], [3.89, 8.68, 14.2], [1.23, 1.56, 14.2], [9.01, 6.68, 14.2], [6.68, 9.13, 14.32], [8.68, 1.11, 14.32], [3.56, 4.01, 14.32], [1.56, 6.23, 14.32], [1.11, 9.01, 14.65], [6.23, 6.35, 14.65], [4.01, 1.23, 14.65], [9.13, 3.89, 14.65], [2.56, 2.56, 15.65], [2.56, 7.68, 15.65], [7.68, 7.68, 15.65], [7.68, 2.56, 15.65], [0.0, 5.46, 15.65], [5.12, 9.9, 15.65], [5.12, 4.78, 15.65], [0.0, 0.34, 15.65], [4.01, 6.35, 16.65], [9.13, 9.01, 16.65], [1.11, 3.89, 16.65], [6.23, 1.23, 16.65], [8.68, 6.23, 16.98], [6.68, 4.01, 16.98], [1.56, 1.11, 16.98], [3.56, 9.13, 16.98], [9.01, 1.56, 17.1], [1.23, 6.68, 17.1], [3.89, 3.56, 17.1], [6.35, 8.68, 17.1], [7.68, 0.0, 17.87], [2.56, 5.12, 17.87], [4.78, 7.68, 18.21], [5.46, 2.56, 18.21], [0.34, 2.56, 18.21], [9.9, 7.68, 18.21], [2.56, 0.0, 18.55], [7.68, 5.12, 18.55], [1.23, 8.68, 19.32], [9.01, 3.56, 19.32], [6.35, 6.68, 19.32], [3.89, 1.56, 19.32], [1.56, 4.01, 19.44], [3.56, 6.23, 19.44], [8.68, 9.13, 19.44], [6.68, 1.11, 19.44], [6.23, 3.89, 19.77], [1.11, 1.23, 19.77], [9.13, 6.35, 19.77], [4.01, 9.01, 19.77], [7.68, 7.68, 20.77], [7.68, 2.56, 20.77], [2.56, 2.56, 20.77], [2.56, 7.68, 20.77], [5.12, 0.34, 20.77], [0.0, 4.78, 20.77], [0.0, 9.9, 20.77], [5.12, 5.46, 20.77], [9.13, 1.23, 21.77], [4.01, 3.89, 21.77], [6.23, 9.01, 21.77], [1.11, 6.35, 21.77], [3.56, 1.11, 22.1], [1.56, 9.13, 22.1], [6.68, 6.23, 22.1], [8.68, 4.01, 22.1], [3.89, 6.68, 22.22], [6.35, 1.56, 22.22], [9.01, 8.68, 22.22], [1.23, 3.56, 22.22], [2.58, 5.11, 22.98], [7.68, 0.02, 22.97], [9.9, 2.55, 23.32], [0.36, 7.7, 23.33], [5.42, 7.7, 23.33], [4.78, 2.56, 23.32], [7.67, 5.13, 23.67], [2.59, 10.2, 23.67], [6.34, 3.59, 24.41], [3.88, 8.64, 24.51], [1.26, 1.53, 24.4], [9.04, 6.66, 24.57], [6.65, 9.17, 24.54], [8.65, 1.14, 24.55], [3.54, 3.98, 24.56], [1.6, 6.24, 24.54], [1.11, 9.01, 24.88], [6.23, 6.39, 24.9], [4.07, 1.2, 24.87], [9.11, 3.9, 24.89], [2.6, 2.42, 25.89], [2.5, 7.77, 26.07], [7.65, 7.85, 25.79], [7.66, 2.6, 25.87], [0.16, 5.41, 25.75], [5.05, 9.89, 26.0], [5.08, 4.84, 25.85], [0.03, 0.35, 25.87], [3.84, 6.24, 26.92], [9.03, 9.12, 26.76], [1.16, 3.81, 26.75], [6.24, 1.26, 27.16], [6.63, 4.07, 27.15], [1.48, 1.16, 27.21], [3.6, 9.11, 27.22], [9.0, 1.65, 27.29], [1.01, 6.51, 27.39], [3.91, 3.45, 27.36], [6.45, 8.73, 27.29], [7.8, 10.2, 28.0], [2.46, 4.98, 27.99], [5.59, 2.87, 28.39], [0.38, 2.44, 28.37], [1.04, 4.21, 29.43], [5.2, 9.08, 41.1], [5.2, 5.97, 40.22], [8.66, 5.97, 40.26], [1.74, 5.97, 40.25], [7.79, 3.4, 40.23], [2.61, 3.4, 40.23], [5.2, 2.73, 39.06], [5.2, 9.69, 37.83], [3.52, 4.56, 37.81], [6.87, 4.56, 37.81], [7.77, 7.11, 37.83], [2.62, 7.11, 37.83], [5.2, 6.43, 36.62], [5.2, 3.16, 35.42], [3.51, 8.28, 35.42], [6.88, 8.28, 35.42], [2.64, 5.72, 35.42], [7.76, 5.72, 35.42], [5.2, 10.13, 34.28], [5.25, 6.97, 32.98], [8.68, 6.77, 32.9], [1.7, 6.73, 32.96], [7.64, 4.26, 33.02], [2.88, 4.23, 33.12], [5.24, 3.56, 31.57], [10.15, 6.28, 29.65], [3.6, 5.55, 30.73], [6.83, 5.54, 30.5], [2.63, 2.94, 30.62], [7.82, 2.91, 30.55], [0.08, 3.96, 41.1], [0.08, 0.85, 40.22], [3.54, 0.85, 40.26], [6.86, 0.85, 40.25], [2.67, 8.52, 40.23], [7.73, 8.52, 40.23], [0.08, 7.85, 39.06], [0.08, 4.57, 37.83], [8.64, 9.68, 37.81], [1.75, 9.67, 37.81], [2.65, 1.99, 37.83], [7.74, 1.99, 37.83], [0.08, 1.31, 36.62], [0.08, 8.28, 35.42], [8.63, 3.16, 35.42], [1.76, 3.16, 35.42], [7.76, 0.6, 35.42], [2.64, 0.6, 35.42], [0.06, 5.01, 34.29], [0.16, 1.94, 32.95], [3.69, 1.61, 32.76], [6.8, 1.66, 32.87], [2.58, 9.39, 33.06], [7.86, 9.41, 33.08], [0.08, 8.77, 31.97], [4.86, 7.71, 28.62], [8.87, 0.44, 30.66], [1.6, 0.4, 30.54], [7.69, 8.16, 30.62], [2.48, 8.0, 30.68]], "largest_force_eV_per_A": 0.06}, "notes_on_the_results": {"known_limit": "Against measurements of liquid metals on crystals with a gap, this method's works of separation did worse than predicting no change. They are those of ideal, clean faces, and can be many times the measured ones, above all on diamond, SiC and nitrides. Where our DFT code holds a lanthanide's 4f shell in the core, it uses pslibrary's PAW files with an added f projector. That projector was set by agreement with VASP, so a repeat in VASP isn't wholly independent. ", "warnings": ["The slab of Lu₂O₃ carries a field, by which its levels are put 0.50 eV lower at the interface than in its middle. The values are less sure for that.", "Alone, the slab of Lu₂O₃ has states deep in its gap, as a face that isn't fully reconstructed does. Its bare levels, the dipole and the work may therefore be far from a real surface's, and so may the line-up where the crystals hardly bond.", "The joined cell has rearranged, moving an atom of Sr in SrAg₅ by 3.4 Å, and another search could end elsewhere.", "The crystals have begun to react or mix, and the values include that. These atoms have lost at least half of their shortest bonds to their own crystal, and are bonded to the other: 1 Sr of SrAg₅ (from Ag to O)."]}, "run_times": ["structure search with the learned potential PET-MAD and D3 (220 atoms): 938 s on 16 vCPUs (AMD EPYC).", "r²SCAN+rVV10 potentials and edges of a bulk crystal in our DFT code (40 atoms): 13 s on 16 vCPUs (AMD EPYC).", "HSE06 band edges of a bulk crystal in our DFT code (40 atoms): 102 s on 60 vCPUs (AMD EPYC).", "r²SCAN+rVV10 relaxation of a slab in our DFT code, 7 runs (160 to 220 atoms): 1,392 to 13,230 s each on 16 vCPUs (Intel Xeon).", "r²SCAN+rVV10 single point of a slab in our DFT code, 3 runs (220 atoms): 2,721 to 6,935 s each on 60 vCPUs (AMD EPYC, Intel Xeon).", "r²SCAN+rVV10 single point of a slab in our DFT code, 2 runs (160 atoms): 2,040 to 2,506 s each on 16 vCPUs (Intel Xeon).", "r²SCAN+rVV10 relaxation of a slab in our DFT code, 2 runs (60 atoms): 82 to 85 s each on 16 vCPUs (Intel Xeon).", "r²SCAN+rVV10 single point of a slab in our DFT code, 2 runs (60 atoms): 104 to 111 s each on 16 vCPUs (Intel Xeon)."]}